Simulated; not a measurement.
{"formula": "CdBi2", "space_group": "I4_122", "property": "relaxed structure and formation energy", "method": {"name": "r²SCAN+rVV10", "program": "our DFT code", "known_error": "On compounds with a large volume per atom in our tests, it missed measured formation enthalpies by 0.06 eV per atom and volumes by 1.7% on average. Its competing phases and elements may have used one too. Put on one zero, their energies agreed within 0.13 meV per atom in nine of ten, but about one magnetic run in fifty ended in another state."}, "notes": ["A learned potential took the relaxation's first steps, and DFT finished it. No distortion of lower symmetry was looked for, except any that an order of spins or orbitals brings, so the crystal may be unstable against one.", "The hull is built from a list of measured and predicted phases of these elements, in the same method. Most of those were relaxed by a learned potential and then loosely by DFT, which in a few left the potential's cell as it was.", "Without spin–orbit coupling, which lowers free atoms of Tl, Pb, Bi and Po, the cohesive energy is too high.", "The states at the Fermi level are averaged over about 0.1 eV.", "The formation energy is relative to hcp Cd and rhombohedral Bi."], "structure": {"cell": {"a": 8.838, "c": 5.218}, "sites": [["Cd", "4a", 0, 0, 0], ["Bi", "8f", 0.468, 0.25, 0.125]], "relaxed_in": "r²SCAN+rVV10", "before_relaxation": {"source": "a guess, made by putting other elements into another crystal's structure, and relaxing or resizing it with learned potentials", "space_group": "I4_122", "cell": {"a": 8.944, "c": 5.271}, "sites": [["Cd", "4a", 0, 0, 0], ["Bi", "8f", 0.4645, 0.25, 0.125]]}}, "values": {"formation_energy_eV_per_atom": 0.067, "energy_above_hull_meV_per_atom": 67, "cohesive_energy_eV_per_atom": 2.07, "band_gap_eV": 0.0, "states_at_fermi_level_per_eV_per_atom": 0.07, "unenhanced_sommerfeld_coefficient_mJ_per_K2_per_mol_of_atoms": 0.18, "density_g_per_cm3": 8.64, "volume_Å3_per_atom": 33.97, "magnetic_order": "none", "formation_energy_with_spin_orbit_eV_per_atom": 0.084, "band_gap_with_spin_orbit_eV": 0.0, "states_at_fermi_level_with_spin_orbit_per_eV_per_atom": null, "dimensions_of_bonding": 3, "is_polar": false, "nearest_neighbours_Å": {"Cd–Bi": 2.96}, "neighbours": {"Cd": "4 Bi at 2.96 Å [tetrahedron, angles 97 to 125°]", "Bi": "2 Cd at 2.96 Å and 2 Bi at 3.02 Å"}, "lowest_mixture_of_other_formulas": [{"formula": "Bi", "share_of_atoms": 0.667}, {"formula": "Cd", "share_of_atoms": 0.333}], "energy_above_that_mixture_meV_per_atom": 67}, "notes_on_the_results": {"notes": ["The values with spin–orbit coupling rest on a further run, with no atom moved. All the others leave it out. In our tests on six compounds, our DFT code and VASP differed by 0.01 eV per atom on average in the coupling's effect on the formation energy. The states vary steeply with energy near the Fermi level, so their average can be far from the density at that level itself.", "Only estimates put some other structures of this formula higher, so one may still be lower. They rest on stored DFT results in our DFT code's r²SCAN, shifted by a fit to the scale of our DFT code's r²SCAN+rVV10. Only the shift depends on structures that a learned potential relaxed. The nearest are in space groups P4_32_12 and Pna2_1, and are estimated to lie about 45 and 50 meV per atom higher.", "The relaxed crystal is itself among the listed phases, one built by analogy with a form of CdAs₂.", "No lower state came from starting with parallel spins.", "It has no gap, as the valence and conduction bands overlap, by at least 0.59 eV.", "With spin–orbit coupling it has no gap, as the valence and conduction bands overlap by at least 0.91 eV. Without it there is none, as they overlap by at least 0.59 eV. The two overlaps come from different k-points, so a change in them needn't all be the coupling's."]}, "run_times": {"relaxation_and_ground_state": ["The learned potential PET-MAD, first guess at the structure, which DFT may not use (6 atoms): 9 s on 4 vCPUs (AMD EPYC).", "Our DFT code, r²SCAN+rVV10 single point, 5 runs (6 atoms): from 9 s (160 k-points, light settings) to 17 s (160 k-points, spin-polarised, light settings) on 4 vCPUs (AMD EPYC), summing to 67 s.", "Our DFT code, r²SCAN+rVV10 relaxation (6 atoms, 180 k-points, 6 steps): 29 s on 4 vCPUs (AMD EPYC).", "Our DFT code, r²SCAN+rVV10 single point with band energies, 2 runs (6 atoms, 256 k-points): 11 s (bands at 140 k-points) and 14 s (bands at 351 k-points) on 16 vCPUs (AMD EPYC).", "Our DFT code, r²SCAN+rVV10 single point with band energies (6 atoms, 256 k-points, bands at 33 k-points): 22 s on 4 vCPUs (AMD EPYC).", "Our DFT code, r²SCAN+rVV10 single point with density of states (6 atoms, 6×6×6 k-mesh, 12×12×12 k-mesh for the density of states): 12 s on 16 vCPUs (AMD EPYC).", "Our DFT code, r²SCAN+rVV10+SOC single point with density of states (6 atoms, 6×6×6 k-mesh, 12×12×12 k-mesh for the density of states): 39 s on 16 vCPUs (AMD EPYC).", "Our DFT code, r²SCAN+rVV10+SOC single point with band energies (6 atoms, 6×6×6 k-mesh, bands at 8 k-points): 17 s on 16 vCPUs (AMD EPYC).", "Together these used 33 vCPU-minutes."]}}